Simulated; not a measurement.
{"series": "Wet etching of Si(SiH₃)F₂–SiH₃ by water", "what_changes": "the number of explicit waters", "about": "These values are gathered from the members' own records, and the series may have further members that aren't given here. A pair of members is compared in the methods that have both. The methods disagree on it if two put it in opposite orders, each by more than any stated margin, and it's otherwise too close to tell if one is within that margin. Signs are counted likewise. A percentage is null where the mean size is within the margin. Agreement between methods doesn't show that they're right.", "quantities": [{"quantity": "the free-energy barrier at 25 °C, in kJ/mol, as the largest rise from the separate reactants, their complex or an intermediate", "methods_and_checks": ["Each cluster is a free molecule, whose name gives the bond that breaks after a dash, or as atoms 1 and 2 of its SMILES, and one step's rate isn't a film's etch rate. The functionals' values are def2-TZVPD single points by PySCF 2.15.1, in SMD water unless another continuum is named, on B3LYP-D4's structures, which a learned potential proposed, and with B3LYP-D4's vibrations. Any CCSD(T) is Psi4 1.11's DLPNO, with MP2's correction to the basis limit and ωB97M-V's solvation. The separate reactants are the cluster alone, and the etchant with its waters, each at 1 mol/L but for water, which is pure. Every method's barrier is along the path whose top is the lowest found by ωB97M-V, though it may start from a minimum beside that path, and every method's highest free energy is on that same path, which needn't be the lowest by the other methods. These calculations missed their check against measurements. ωB97M-V's barriers are 13 kJ/mol (17%) off on average for molecules in water, and order 49 of 53 clearly different pairs rightly, but its differences are about as far off as the measured ones are large. Against films' etch rates it's 27 kJ/mol (30%) off for Si, Ge and their compounds, and 44 (54%) too low for metals' oxides. It orders only 24 of 35 clear pairs of films rightly, and wrongly makes nitride faster than silica in dilute HF, and Ge slower than Si in H₂O₂."], "members": [{"member": "no further water molecules", "note": "Direct.", "ωB97M-V": 137.8, "PBE0-D3(BJ)": 137.9, "r²SCAN-D4": 132.1, "LC-ωPBE-D3(BJ)": 152.8, "CCSD(T)": 151.6, "ωB97M-V in C-PCM": 141.4}, {"member": "1 further water molecule", "note": "Direct.", "ωB97M-V": 107.1, "PBE0-D3(BJ)": 108.3, "r²SCAN-D4": 101.9, "LC-ωPBE-D3(BJ)": 123.3, "CCSD(T)": 121.4, "ωB97M-V in C-PCM": 120.3}, {"member": "2 further water molecules", "note": "Associative.", "ωB97M-V": 92.5, "PBE0-D3(BJ)": 92.3, "r²SCAN-D4": 85.4, "LC-ωPBE-D3(BJ)": 109.5, "CCSD(T)": 107.1, "ωB97M-V in C-PCM": 104.5}, {"member": "3 further water molecules", "note": "Associative.", "ωB97M-V": 79.3, "PBE0-D3(BJ)": 77.0, "r²SCAN-D4": 71.2, "LC-ωPBE-D3(BJ)": 90.7, "CCSD(T)": 96.7, "ωB97M-V in C-PCM": 94.1}, {"member": "4 further water molecules", "note": "Associative.", "ωB97M-V": 74.0, "PBE0-D3(BJ)": 73.5, "r²SCAN-D4": 68.7, "LC-ωPBE-D3(BJ)": 89.7, "CCSD(T)": 89.4, "ωB97M-V in C-PCM": 87.4}, {"member": "6 further water molecules", "note": "Associative.", "ωB97M-V": 66.1, "PBE0-D3(BJ)": 61.8, "r²SCAN-D4": 59.8, "LC-ωPBE-D3(BJ)": 76.4, "ωB97M-V in C-PCM": 78.9}], "agreement": {"margin": 4.0, "all methods": {"on_each_member's_sign": {"agree": 6, "disagree": 0}, "on_each_pair's_order": {"agree": 14, "disagree": 0, "too_close_to_tell": 1}}, "PBE0-D3(BJ) against ωB97M-V": {"on_each_member's_sign": {"agree": 6, "disagree": 0}, "on_each_pair's_order": {"agree": 14, "disagree": 0, "too_close_to_tell": 1}, "mean_difference": -1.0, "mean_absolute_difference_as_percent_of_the_mean_size": 1.5, "mean_absolute_difference_in_changes_between_members_as_percent_of_their_mean_size": 7.4}, "r²SCAN-D4 against ωB97M-V": {"on_each_member's_sign": {"agree": 6, "disagree": 0}, "on_each_pair's_order": {"agree": 14, "disagree": 0, "too_close_to_tell": 1}, "mean_difference": -6.28, "mean_absolute_difference_as_percent_of_the_mean_size": 6.8, "mean_absolute_difference_in_changes_between_members_as_percent_of_their_mean_size": 4.4}, "LC-ωPBE-D3(BJ) against ωB97M-V": {"on_each_member's_sign": {"agree": 6, "disagree": 0}, "on_each_pair's_order": {"agree": 14, "disagree": 0, "too_close_to_tell": 1}, "mean_difference": 14.3, "mean_absolute_difference_as_percent_of_the_mean_size": 15.4, "mean_absolute_difference_in_changes_between_members_as_percent_of_their_mean_size": 10.3}, "ωB97M-V in C-PCM against ωB97M-V": {"on_each_member's_sign": {"agree": 6, "disagree": 0}, "on_each_pair's_order": {"agree": 15, "disagree": 0}, "mean_difference": 11.6, "mean_absolute_difference_as_percent_of_the_mean_size": 12.5, "mean_absolute_difference_in_changes_between_members_as_percent_of_their_mean_size": 12.9}, "CCSD(T) against ωB97M-V": {"on_each_member's_sign": {"agree": 5, "disagree": 0}, "on_each_pair's_order": {"agree": 10, "disagree": 0}, "mean_difference": 15.1, "mean_absolute_difference_as_percent_of_the_mean_size": 15.4, "mean_absolute_difference_in_changes_between_members_as_percent_of_their_mean_size": 5.3}}}, {"quantity": "the path's highest free energy above the separate reactants at 25 °C, in kJ/mol", "methods_and_checks": ["Each cluster is a free molecule, whose name gives the bond that breaks after a dash, or as atoms 1 and 2 of its SMILES, and one step's rate isn't a film's etch rate. The functionals' values are def2-TZVPD single points by PySCF 2.15.1, in SMD water unless another continuum is named, on B3LYP-D4's structures, which a learned potential proposed, and with B3LYP-D4's vibrations. Any CCSD(T) is Psi4 1.11's DLPNO, with MP2's correction to the basis limit and ωB97M-V's solvation. The separate reactants are the cluster alone, and the etchant with its waters, each at 1 mol/L but for water, which is pure. Every method's barrier is along the path whose top is the lowest found by ωB97M-V, though it may start from a minimum beside that path, and every method's highest free energy is on that same path, which needn't be the lowest by the other methods. These calculations missed their check against measurements. ωB97M-V's barriers are 13 kJ/mol (17%) off on average for molecules in water, and order 49 of 53 clearly different pairs rightly, but its differences are about as far off as the measured ones are large. Against films' etch rates it's 27 kJ/mol (30%) off for Si, Ge and their compounds, and 44 (54%) too low for metals' oxides. It orders only 24 of 35 clear pairs of films rightly, and wrongly makes nitride faster than silica in dilute HF, and Ge slower than Si in H₂O₂."], "members": [{"member": "no further water molecules", "ωB97M-V": 137.8, "PBE0-D3(BJ)": 137.9, "r²SCAN-D4": 132.1, "LC-ωPBE-D3(BJ)": 152.8, "CCSD(T)": 151.6, "ωB97M-V in C-PCM": 141.4}, {"member": "1 further water molecule", "ωB97M-V": 107.1, "PBE0-D3(BJ)": 108.3, "r²SCAN-D4": 101.9, "LC-ωPBE-D3(BJ)": 123.3, "CCSD(T)": 121.4, "ωB97M-V in C-PCM": 120.3}, {"member": "2 further water molecules", "ωB97M-V": 92.5, "PBE0-D3(BJ)": 92.3, "r²SCAN-D4": 85.4, "LC-ωPBE-D3(BJ)": 109.5, "CCSD(T)": 107.1, "ωB97M-V in C-PCM": 104.5}, {"member": "3 further water molecules", "ωB97M-V": 79.3, "PBE0-D3(BJ)": 77.0, "r²SCAN-D4": 71.2, "LC-ωPBE-D3(BJ)": 90.7, "CCSD(T)": 96.7, "ωB97M-V in C-PCM": 94.1}, {"member": "4 further water molecules", "ωB97M-V": 74.0, "PBE0-D3(BJ)": 73.5, "r²SCAN-D4": 68.7, "LC-ωPBE-D3(BJ)": 89.7, "CCSD(T)": 89.4, "ωB97M-V in C-PCM": 87.4}, {"member": "6 further water molecules", "ωB97M-V": 66.1, "PBE0-D3(BJ)": 61.8, "r²SCAN-D4": 59.8, "LC-ωPBE-D3(BJ)": 76.4, "ωB97M-V in C-PCM": 78.9}], "agreement": {"margin": 4.0, "all methods": {"on_each_member's_sign": {"agree": 6, "disagree": 0}, "on_each_pair's_order": {"agree": 14, "disagree": 0, "too_close_to_tell": 1}}, "PBE0-D3(BJ) against ωB97M-V": {"on_each_member's_sign": {"agree": 6, "disagree": 0}, "on_each_pair's_order": {"agree": 14, "disagree": 0, "too_close_to_tell": 1}, "mean_difference": -1.0, "mean_absolute_difference_as_percent_of_the_mean_size": 1.5, "mean_absolute_difference_in_changes_between_members_as_percent_of_their_mean_size": 7.4}, "r²SCAN-D4 against ωB97M-V": {"on_each_member's_sign": {"agree": 6, "disagree": 0}, "on_each_pair's_order": {"agree": 14, "disagree": 0, "too_close_to_tell": 1}, "mean_difference": -6.28, "mean_absolute_difference_as_percent_of_the_mean_size": 6.8, "mean_absolute_difference_in_changes_between_members_as_percent_of_their_mean_size": 4.4}, "LC-ωPBE-D3(BJ) against ωB97M-V": {"on_each_member's_sign": {"agree": 6, "disagree": 0}, "on_each_pair's_order": {"agree": 14, "disagree": 0, "too_close_to_tell": 1}, "mean_difference": 14.3, "mean_absolute_difference_as_percent_of_the_mean_size": 15.4, "mean_absolute_difference_in_changes_between_members_as_percent_of_their_mean_size": 10.3}, "ωB97M-V in C-PCM against ωB97M-V": {"on_each_member's_sign": {"agree": 6, "disagree": 0}, "on_each_pair's_order": {"agree": 15, "disagree": 0}, "mean_difference": 11.6, "mean_absolute_difference_as_percent_of_the_mean_size": 12.5, "mean_absolute_difference_in_changes_between_members_as_percent_of_their_mean_size": 12.9}, "CCSD(T) against ωB97M-V": {"on_each_member's_sign": {"agree": 5, "disagree": 0}, "on_each_pair's_order": {"agree": 10, "disagree": 0}, "mean_difference": 15.1, "mean_absolute_difference_as_percent_of_the_mean_size": 15.4, "mean_absolute_difference_in_changes_between_members_as_percent_of_their_mean_size": 5.3}}}]}